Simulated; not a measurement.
{"formula": "Ba12Cu5In", "space_group": "Immm", "property": "Bader charges", "method": {"name": "r²SCAN, with Bader's analysis of the density", "program": "our DFT code", "known_error": "In our tests on over 100 crystals, our DFT code's and VASP's mean charges of an element differed by 0.01 e in the median, and by about 0.3 e at most, in perchlorates, where our DFT code's match a calculation with all the electrons."}, "notes": ["Sites are numbered by element in the order of the structure's list, and are given only where an element's atoms differ by 0.05 e or more.", "A Bader charge is not an oxidation state: in a salt it's usually smaller, and in an alloy it also counts how the atoms share the space.", "Our own script averages the atoms' charges, and gives any maximum of the density on a bond between two like atoms of a non-metal or metalloid to those atoms.", "The remaining notes are on the crystal's structure and ground state.", "r²SCAN can give a metal moments that are too large, or that the real one lacks, and can choose the wrong order."], "caution": "Some of these results are doubtful; see the notes after them.", "structure": {"cell": {"a": 10.882, "b": 11.584, "c": 11.756}, "sites": [["Ba", "8l", 0, 0.1753, 0.2317], ["Ba", "8m", 0.3164, 0, 0.3362], ["Ba", "8n", 0.2831, 0.1741, 0], ["Cu", "2a", 0, 0, 0], ["Cu", "4g", 0, 0.3352, 0], ["Cu", "4j", 0.5, 0, 0.1033], ["In", "2c", 0.5, 0.5, 0]], "relaxed_in": "r²SCAN", "starting_structure": "a guess, made by putting other elements into a known structure and scaling its cell"}, "values": {"mean_charges_e": null}, "ground_state": {"method": "r²SCAN", "program": "our DFT code", "energy_above_hull_meV_per_atom": 63, "magnetic_order": "ferromagnetic", "kind_of_order_is_decided_in_this_method": false}, "notes_on_the_results": {"notes": ["A run for this analysis departs from the ground state's: a moment differs by 1.05 μB. So one of the two isn't converged, or they are in different states. For that reason its figures, which follow, don't count as the crystal's values.", "Bader charges, in e, as each element's mean: Ba +0.79, Cu −1.36 and In −2.10.", "The density has maxima away from the nuclei, whose 0.56 electrons per formula unit belong to no atom.", "Where an element's atoms differ, their charges by site are: Ba1 +0.72, Ba2 +0.80, Ba3 +0.85, Cu1 −1.60, Cu2 −1.37 and Cu3 −1.24.", "The atoms' regions have mean volumes, in Å³, of: Ba 39.2, Cu 38.1 and In 66.8.", "The remaining notes are on the crystal's structure and ground state.", "The magnetic order is undecided, since no order with opposed spins was tried."]}, "run_times": {"this_property": ["Our DFT code, r²SCAN single point with Bader charges, 2 runs (18 atoms, 5×5×5 k-mesh, spin-polarised): 7.8 to 15 min each on 16 vCPUs (Intel Xeon)."]}}